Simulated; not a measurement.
{"property": "nucleation of a metal on a surface: a small cluster, flat against heaped", "metal": "W", "atoms": 2, "substrate": "bare θ-TaN(0001), ending in Ta", "series": ["W clusters on bare θ-TaN(0001), ending in Ta, by the number of atoms", "Clusters of 2 atoms on bare θ-TaN(0001), ending in Ta, by the metal", "Clusters of 2 W atoms, by the substrate"], "slab": "The slab was cut from the bulk crystal, with 7 atomic layers, and Ta outermost on both sides. The lowest 3 are held at the bulk's places. Its cell has 84 atoms. θ-TaN has the structure of WC, and isn't the usual hexagonal phase, ε. Barrier films are mostly cubic or amorphous.", "method": "Plane-wave PAW DFT, with a dipole correction, a 3×3 k-mesh and 0.15 eV of Gaussian smearing, from which the energies are extrapolated to none. PBEsol (cutoff 510 eV) chose the structures. r²SCAN+rVV10 (510 eV) and RPBE (510 eV) relaxed those again wherever they give a value, with no wider search. All are on r²SCAN+rVV10's lattice. In the DFT code each final energy had a search for lower electronic states with collinear spins, which doesn't try every magnetic order. There is no spin–orbit, zero-point or thermal term, and no vibrations were calculated. The free atom is in each method's lowest state, which needn't be the real atom's.", "search": "The learned potentials PET-MAD-S v1.6.0 and PET-OMat-S v1.0.0 (with D3) and a third one relaxed 350 random, grown and altered starts, and any that split or came within 4.3 Å of its periodic image was dropped. PBEsol at 450 eV on a 2×2 k-mesh shifted off Γ began to relax 7 of their low structures, and went on with 1, of which 1 had the full settings. A potential also chose some of the relaxations' steps, but every structure here ends on DFT's own forces (at most 0.06 eV/Å, or 0.08 in the other relaxed methods).", "definitions": "A cluster is heaped if an atom sits on top of others, or stands over 1.2 Å above one and clearly further from the slab, so an upright one counts. Any other is called flat, and can be tilted, puckered or even three-dimensional. Either may be a saddle. One under which a bond of the slab has parted counts apart, as reacted. Reactions, alloying and defects weren't searched for. But for their difference, the energies are of the lower of flat and heaped, and a positive binding is a gain.", "known_errors": "This method missed our own marks against measurements. In r²SCAN+rVV10, dimers' binding on metals had a median error of 47% (0.09 eV; always guessing the measured median gives 34%), too strong in 6 of 14, with the right sign in 10 of 11 changes over 0.1 eV. Lone atoms' binding, nearly all on metals, had a median error of 26% (0.53 eV; always guessing the measured median gives 15%), too strong in 21 of 26, with the right sign in 48 of 62 changes over 0.1 eV. Whether the flat cluster of six is the lower gave the observed wetting in 50 of 59 pairs, and wrongly said 'wets' in 9 and 'does not wet' in 0, while guessing that metals alone are wetted gets 50. No nitride, silica or passivated face was among these. A search of twice the effort from another seed, on 25 random pairs of this sort, ended over 0.1 eV lower for 8 of 129 structures and as much higher for 1 (by at most 1.2 eV, or 11% of that one's binding against free atoms). It found 6 forms that the first hadn't, and missed 3. With a denser mesh (and a metal one layer thicker) or a wider sheet, the binding per atom of 12 clusters of four against free atoms moved by at most 0.09 eV (2%). Heaped less flat moved by at most 0.11 eV (10% of its mean size), but for one case whose new search missed the lowest heap, by 2.0 eV.", "doubts": ["Some of these results are doubtful; see the notes after them."], "energies_eV": {"binding per atom, against lone adatoms": {"PBEsol": 0.5, "r²SCAN+rVV10": 0.42, "RPBE": 0.41}, "binding of the last atom, against a lone adatom": {"PBEsol": 1.01, "r²SCAN+rVV10": 0.85, "RPBE": 0.83}, "energy per atom over the bulk metal": {"PBEsol": 1.47, "r²SCAN+rVV10": 1.45, "RPBE": 1.25}, "binding per atom, against free atoms": {"PBEsol": 7.67, "r²SCAN+rVV10": 6.91, "RPBE": 6.41}}, "agreement_on_the_sign": {"binding per atom, against lone adatoms": "all 3 methods agree"}, "forms_not_found": {"heaped": "The potentials' search gave no heaped structure, so DFT tried none."}, "structures_in_PBEsol": {"surface_cell_ang": [[10.15, 0.0], [-5.07, 8.79]], "flat": {"shape": "a line", "raised_atoms": 0, "distances_between_neighbours_ang": [2.33], "each_atom's_nearest_in_the_slab_ang": ["Ta 2.57, Ta 2.59", "Ta 2.55, Ta 2.57"], "heights_over_the_clean_slab's_highest_atom_but_H_ang": [2.07, 2.06], "largest_move_of_a_slab_atom_but_H_ang": 0.05, "bader_charge_e": -0.78, "atoms'_Hirshfeld_moments_muB": [0.0, 0.0], "moment_of_the_cell_muB": 0.0, "work_function_eV": 4.1, "binding_within_the_cluster_lifted_off_and_frozen_eV": 4.57, "binding_of_that_frozen_cluster_to_the_slab_eV": 10.77, "distance_to_its_periodic_image_ang": 8.0, "atoms_from_its_middle_ang": ["W 0.21 1.14 0.00", "W -0.21 -1.14 0.00"], "nearest_slab_atoms_ang": ["Ta 1.29 -0.74 -2.03", "Ta -1.27 0.68 -2.04", "Ta -1.27 -2.22 -2.08", "Ta 1.32 2.19 -2.09"]}}, "lone_adatom": {"binding_against_the_free_atom_eV": {"PBEsol": 7.17, "r²SCAN+rVV10": 6.48, "RPBE": 5.99}, "in_PBEsol": {"each_atom's_nearest_in_the_slab_ang": ["Ta 2.56, Ta 2.56, Ta 2.56"], "heights_over_the_clean_slab's_highest_atom_but_H_ang": [1.88], "largest_move_of_a_slab_atom_but_H_ang": 0.06, "bader_charge_e": -0.57, "atoms'_Hirshfeld_moments_muB": [0.0], "moment_of_the_cell_muB": 0.0, "work_function_eV": 4.51}}, "free_atom's_unpaired_electrons": {"PBEsol": 6.0, "r²SCAN+rVV10": 6.0, "RPBE": 6.0}, "bulk_metal_cohesive_energy_eV": {"PBEsol": 9.14, "r²SCAN+rVV10": 8.35, "RPBE": 7.66}, "clean_slab_in_PBEsol": {"work_function_eV": 5.13}, "notes_on_the_results": {"doubts": ["The program questioned the state or energy of the flat cluster in r²SCAN+rVV10 (unconfirmed_state) and the clean slab in r²SCAN+rVV10 (lower_energy_magnetic_state, unconfirmed_state).", "The clean slab is magnetic in r²SCAN+rVV10, which may be an artefact, and the energies there include whatever of that magnetism the metal quenches."]}, "run_times": ["relaxations with a learned potential, and not DFT, 5 runs (85 to 86 atoms): 1 to 10 s each on one shared H100.", "search for a cluster's structures on the learned potential PET-MAD-S v1.6.0, 2 runs (85 to 86 atoms): 179 to 482 s each on 8 vCPUs (AMD EPYC).", "search for a cluster's structures on the learned potential PET-OMat-S v1.0.0, 2 runs (85 to 86 atoms): 114 to 177 s each on 8 vCPUs (AMD EPYC, Intel Xeon).", "PBEsol points of a first look at a cluster, in the DFT code, 5 runs (85 to 86 atoms): 188 to 223 s each on 8 vCPUs (AMD EPYC).", "PBEsol points of a first look at a cluster (first steps chosen on PET-MAD-S v1.6.0, corrected to them), in the DFT code, 3 runs (85 to 86 atoms): 191 to 256 s each on 8 vCPUs (AMD EPYC, Intel Xeon).", "PBEsol points of a first look at a cluster (first steps chosen on PET-OMat-S v1.0.0, corrected to them), in the DFT code, 5 runs (85 to 86 atoms): 160 to 212 s each on 8 vCPUs (AMD EPYC).", "PBEsol points that relax a cluster, with the search for lower states, in the DFT code (86 atoms): 450 s on 16 vCPUs (AMD EPYC).", "r²SCAN+rVV10 points that relax a cluster, with the search for lower states, in the DFT code (86 atoms): 2,825 s on 16 vCPUs (AMD EPYC).", "RPBE points that relax a cluster, with the search for lower states, in the DFT code (86 atoms): 1,059 s on 16 vCPUs (AMD EPYC).", "PBEsol single points of a cluster lifted off its slab, with the search for lower states, in the DFT code (2 atoms): 25 s on 8 vCPUs (AMD EPYC).", "r²SCAN+rVV10 relaxation of a clean slab (84 atoms): 3,767 s on 16 vCPUs (AMD EPYC).", "PBEsol relaxation of a clean slab, 2 runs (84 atoms): 87 to 429 s each on 16 vCPUs (AMD EPYC).", "test of whether clusters break a slab's bonds, on the learned potential PET-MAD-S v1.6.0 (88 atoms): 178 s on 4 vCPUs (AMD EPYC).", "test of whether clusters break a slab's bonds, on the learned potential PET-OMat-S v1.0.0 (88 atoms): 91 s on 4 vCPUs (AMD EPYC).", "drawing of a cluster's random starts, 14 runs (85 to 90 atoms): 1 to 3 s each on 4 vCPUs (AMD EPYC).", "PBEsol points that relax a cluster (first steps chosen on PET-MAD-S v1.6.0, corrected to them), in the DFT code (85 atoms): 161 s on 8 vCPUs (AMD EPYC).", "PBEsol points that relax a cluster, with the search for lower states (first steps chosen on PET-OMat-S v1.0.0, corrected to them), in the DFT code (85 atoms): 397 s on 16 vCPUs (AMD EPYC).", "r²SCAN+rVV10 points that relax a cluster, with the search for lower states (first steps chosen on PET-OMat-S v1.0.0, corrected to them), in the DFT code (85 atoms): 2,468 s on 16 vCPUs (AMD EPYC).", "RPBE relaxation of a clean slab, 2 runs (84 atoms): 118 to 482 s each on 16 vCPUs (AMD EPYC).", "RPBE points that relax a cluster, with the search for lower states (first steps chosen on PET-OMat-S v1.0.0, corrected to them), in the DFT code (85 atoms): 527 s on 16 vCPUs (AMD EPYC).", "PBEsol single point of a clean slab, with the search for lower states, in the DFT code (84 atoms): 392 s on 16 vCPUs (AMD EPYC).", "PBEsol states of a free atom in the DFT code (1 atoms): 14 s on 8 vCPUs (AMD EPYC).", "PBEsol relaxation of a bulk metal in the DFT code (1 atoms): 8 s on 8 vCPUs (AMD EPYC).", "r²SCAN+rVV10 single point of a clean slab, with the search for lower states, in the DFT code (84 atoms): 2,877 s on 16 vCPUs (AMD EPYC).", "r²SCAN+rVV10 states of a free atom in the DFT code (1 atoms): 32 s on 8 vCPUs (AMD EPYC).", "r²SCAN+rVV10 relaxation of a bulk metal in the DFT code (1 atoms): 8 s on 8 vCPUs (AMD EPYC).", "RPBE single point of a clean slab, with the search for lower states, in the DFT code (84 atoms): 492 s on 16 vCPUs (AMD EPYC).", "RPBE states of a free atom in the DFT code (1 atoms): 16 s on 8 vCPUs (AMD EPYC).", "RPBE relaxation of a bulk metal in the DFT code (1 atoms): 8 s on 8 vCPUs (AMD EPYC)."]}